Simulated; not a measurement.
{"title": "A radical breaks one of a surface atom's bonds (the etchant: H; the surface: diamond(111), with one F on each top C atom; the site: 1; the bond: to *C (a back bond); the atom's end groups: F₂; the atom's bonds to the solid: 2; the atom that the radical attacks: the reacting one; the earlier steps: 1 × F₂)", "sort": "a radical breaks one of a surface atom's bonds", "series": [{"series": "A radical breaks one of a surface atom's bonds (the surface: diamond(111), with one F on each top C atom; the site: 1; the bond: to *C (a back bond); the atom's end groups: F₂; the atom's bonds to the solid: 2; the atom that the radical attacks: the reacting one; the earlier steps: 1 × F₂)", "what_changes": "the etchant", "here": "H"}, {"series": "A radical breaks one of a surface atom's bonds (the etchant: H; the atom's end groups: F₂; the atom's bonds to the solid: 2; the atom that the radical attacks: the reacting one; the earlier steps: 1 × F₂; the kind of bond: one to the solid)", "what_changes": "the surface and its site, and where an atom has unlike bonds the one that breaks", "here": "diamond(111), with one F on each top C atom; site 1; (*C)₂CF₂; bond to *C (a back bond)"}, {"series": "A radical breaks one of a surface atom's bonds (the etchant: H; the surface: diamond(111), with one F on each top C atom; the site: 1; the atom's end groups at first: F; the atom that the radical attacks: the reacting one; the kind of bond: one to the solid; the earlier steps' gas: F₂)", "what_changes": "the number of earlier steps on that atom", "here": "1, (*C)₂CF₂, bond to *C (a back bond)"}], "method": "The structures were to be converged with r²SCAN+rVV10 on a slab, in the DFT code, after any search for them with a learned potential.", "no_result": "The potential found no product of an earlier step that holds together. ", "run_times": ["r²SCAN+rVV10 relaxation, with the learned potential PET-MAD choosing the steps (128 atoms): 71 s on 16 vCPUs (AMD EPYC).", "r²SCAN+rVV10 single point, with a search for lower electronic states (128 atoms): 74 s on 16 vCPUs (AMD EPYC).", "search for the lowest product with the learned potential PET-MAD and D3(BJ) (130 atoms): 255 s on 16 vCPUs (AMD EPYC)."]}